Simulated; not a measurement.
{"formula": "RuICl2", "space_group": "Cmcm", "property": "magnetic ground state among collinear orders", "method": {"name": "r²SCAN+rVV10", "program": "dft", "known_error": "On oxides and halides that come out as metals without a U in our tests, it told rightly whether a magnet has a net moment or is an antiferromagnet in 25 of 44, and gave moments to 32 of 38 that have no magnetic order. Its competing phases and elements may have used any of our builds. Put on one zero, their energies agreed within 0.13 meV per atom in nine of ten, but about one magnetic run in fifty ended in another state."}, "notes": ["The moments are spins alone, and a site's is that within a sphere whose radius is about 0.4 of its atom's shortest bond.", "The values with spin–orbit coupling rest on a further run, with no atom moved and the spins started along c. All the others leave it out.", "Without a U, r²SCAN+rVV10 can turn an insulating oxide or halide with moments into a metal.", "r²SCAN+rVV10 can give a metal moments that are too large, or that the real one lacks, and can choose the wrong order."], "caution": "Some of these results are doubtful; see the notes after them.", "structure": {"cell": {"a": 10.852, "b": 6.685, "c": 5.76}, "sites": [["Ru", "4a", 0, 0, 0], ["I", "4c", 0, 0.3356, 0.25], ["Cl", "8g", 0.1525, 0.8678, 0.25]], "relaxed_in": "r²SCAN+rVV10", "starting_structure": "a guess, made by putting other elements into another crystal's structure, and relaxing or resizing it with learned potentials"}, "values": {"magnetic_order": "ferromagnetic", "kind_of_order_is_decided_in_this_method": false, "net_moment_μB_per_formula_unit": 0.26, "magnetisation_T": 0.029, "site_moments_μB": {"Ru": 0.15, "I": 0.03}, "spin_polarisation_at_fermi_level_percent": -39, "with_spin_orbit": {"sizes_of_spin_moments_μB": {"Ru": 0.18}, "net_spin_moment_μB_per_formula_unit": 0.31}, "without_it_on_the_same_k_points": {"sizes_of_spin_moments_μB": {"Ru": 0.22}, "net_spin_moment_μB_per_formula_unit": 0.39}, "list_of_orders": [{"order": "parallel spins", "energy_meV_per_magnetic_atom": -3.9}, {"order": "no moments", "energy_meV_per_magnetic_atom": 0}]}, "ground_state": {"method": "r²SCAN+rVV10", "program": "dft", "energy_above_hull_meV_per_atom": 19}, "notes_on_the_results": {"notes": ["By their coarse meshes of k-points, the list's energies can be several meV off.", "The polarisation is averaged over about 0.1 eV, and is negative since it favours the minority spin.", "The magnetic order is undecided, since the lowest states are too close to rank with confidence. The values are for one of them.", "This is the lowest state found from 11 collinear starts. The list's distances and energies, per Ru, are from rougher runs with fewer k-points, on the structure relaxed from parallel spins. With the two compared states relaxed and with the full k-points, the best other state lies 1.4 meV per Ru higher.", "Its states at the Fermi level have no value with spin–orbit coupling, since the ground state and the further runs with it and without it don't all have the same net moment, which may or may not be the coupling's doing."]}}